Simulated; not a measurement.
{"formula": "Cs2PbAs2S6", "space_group": "P-3m1", "property": "band gap", "method": {"name": "HSE06, without phonons or spin–orbit coupling, but for the values that name the coupling", "program": "dft", "known_error": "In our tests on 27 semiconductors to which it gave under 1 eV, HSE06 missed the measured gap by 0.2 eV on average."}, "notes": ["The change that spin–orbit coupling makes to the gap is from HSE06 made self-consistent with it."], "caution": "Some of these results are doubtful; see the notes after them.", "structure": {"cell": {"a": 6.909, "c": 7.832}, "sites": [["Cs", "2d", "1/3", "2/3", 0.3827], ["Pb", "1a", 0, 0, 0], ["As", "2d", "1/3", "2/3", 0.9155], ["S", "6i", 0.1706, 0.8294, 0.7747]], "relaxed_in": "r²SCAN+rVV10", "starting_structure": "a guess, made by putting other elements into a structure that a learned potential had relaxed, and scaling its cell"}, "values": {"band_gap_eV": 0.41, "gap_type": "direct", "valence_top_at": "Γ", "conduction_bottom_at": "Γ", "least_direct_gap_eV": 0.41, "band_gap_with_spin_orbit_eV": 0.43, "least_direct_gap_with_spin_orbit_eV": 0.43}, "ground_state": {"method": "r²SCAN+rVV10", "program": "dft", "energy_above_hull_meV_per_atom": 68, "band_gap_eV": 0.0, "band_gap_with_spin_orbit_eV": 0.0, "magnetic_order": "none"}, "notes_on_the_results": {"notes": ["In so narrow a gap the coupling may have inverted the bands, which this calculation doesn't check.", "The remaining notes are on the crystal's structure and ground state.", "The crystal's relaxation began in space group P-3 with 11 atoms in the primitive cell, and ended within 0.03 Å of the higher symmetry of space group P-3m1.", "The ground state's bands, in r²SCAN+rVV10, touch or overlap only slightly, and that functional can close a real gap."]}, "run_times": {"this_property": ["HSE06 single point with band energies, 6 runs (11 atoms): from 19 s (18 k-points, bands at 3 k-points) to 56 s (4×4×4 k-mesh, bands at 4 k-points) on 16 vCPUs (Intel Xeon), summing to 3.6 min.", "HSE06+SOC single point with band energies, 2 runs (11 atoms, 36 k-points): 2.2 min (bands at 1 k-point) and 2.8 min (bands at 3 k-points) on 32 vCPUs (Intel Xeon).", "Together these used 3.6 vCPU-hours."]}}